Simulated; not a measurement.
{"material": "P4mm BaTiO₃(110) on Pca2₁ Bi₂MoO₆(100)", "family": "junctions of semiconductors and insulators", "design": {"substrate": "Bi2MoO6", "film": "BaTiO3", "fit": 1}, "method": "One abrupt interface between two stoichiometric slabs in vacuum, at 0 K, with the film strained to the substrate. Indices are on the axes of each space group's standard setting. Each crystal was relaxed beforehand in r²SCAN+rVV10 in VASP. The learned potential PET-MAD ranked its faces and endings, and with D3 chose the arrangement, and but for magnetic metals and some other magnets set the film's thinning and inner displacements and each slab's far face, which DFT holds as they are. r²SCAN+rVV10 in our DFT code (PAW, 480 eV, dipole correction) relaxed up to 6 Å on each side of the interface, and the same atoms of each slab alone, for up to three pairs of endings. The values are those of the pair with the highest work of separation less the cost of its two cuts, which is the potential's less what the bare slabs gain in DFT. Band edges are those of the unstrained bulk crystals in HSE06, plus any spin–orbit shift from r²SCAN in VASP, lined up by the atoms' potentials in each slab's middle, and followed to the interface along any field there.", "check_against_measurements": {"summary": "The valence offsets were compared with published measurements on 103 pairs, whatever face was measured, and the conduction offsets on 40, many of them derived from measured gaps. They were 0.91 and 0.93 eV off (root mean square). Half of the valence offsets were within 0.38 eV, but 19 missed by over 1 eV, and the worst by 3.9 eV. Sorted afterwards, those with a face that is said to be made neutral by a partly filled plane, or with a warning of a field, did no better than predicting no change, and those with a gap of over 6 eV were about 1.2 eV off. The work and the dipole are unchecked. About a fifth of the library was added after this comparison: most of its magnets, ordered alloys and semimetals, every crystal of over 24 atoms, and those with Pr, Nd or a noble gas.", "properties": {"valence offset": {"bar": "missed, with a mean error in a change of 0.92 eV, against a bar of 0.35 and 1.76 for predicting no change", "least_change_taken_as_resolved": "0.95 eV"}, "conduction offset": {"bar": "missed, with a mean error in a change of 0.70 eV, against a bar of 0.35 and 1.42 for predicting no change", "least_change_taken_as_resolved": "0.95 eV"}}}, "warnings": ["Only those faces of Bi₂MoO₆ that have small cells were tried, so it may have one of lower energy.", "Nothing tests how far the two crystals would react in time, or whether this interface could be grown. Other faces, endings or oxygen contents can give very different values."], "caution": "Some of these results are doubtful; see the notes after them.", "substrate": {"formula": "Bi2MoO6", "space_group": "Pca2_1", "lattice_lengths_A": [5.474, 16.184, 5.473], "face": "(100)", "cells_in_the_ending": 1, "outer_planes_before_relaxing": "O₃, O at 0.6 Å, Bi₂O₂ at 1.4 Å, Bi₂Mo₂ at 1.7 Å (the cut goes through a plane of O₆, and leaves it partly filled, with O₃)", "on_the_relaxed_bare_face": "each element's outermost atom lies at a depth of 0.0 Å for O, 0.8 Å for Bi and 1.3 Å for Mo", "hse06_gap_eV": 3.05, "r2scan_rvv10_gap_without_spin_orbit_coupling_eV": 2.25, "spin_orbit_coupling_included": true, "bare_ionisation_energy_eV": 7.75, "bare_electron_affinity_eV": 4.71}, "film": {"formula": "BaTiO3", "space_group": "P4mm", "lattice_lengths_A": [3.976, 3.976, 4.038], "face": "(110)", "cells_in_the_ending": 1, "outer_planes_before_relaxing": "O, BaTiO at 1.4 Å, O₂ at 2.8 Å (the cut goes through a plane of O₂, and leaves it partly filled, with O)", "on_the_relaxed_bare_face": "each element's outermost atom lies at a depth of 0.0 Å for O, 1.0 Å for Ba and 1.3 Å for Ti", "note": "The lattice lengths are the unstrained crystal's, and the bare levels the strained film's.", "hse06_gap_eV": 3.28, "r2scan_rvv10_gap_without_spin_orbit_coupling_eV": 2.21, "spin_orbit_coupling_included": true, "bare_ionisation_energy_eV": 7.15, "bare_electron_affinity_eV": 3.87}, "fit": "4 cells of BaTiO₃(110) on 1 of Bi₂MoO₆(100), with [1-10] along [001], in 88.6 Å² and 266 atoms; the film is strained by +0.2% and −2.7% in the plane and +1.1% along its normal", "values": {"valence_offset_eV": -0.05, "conduction_offset_eV": 0.19, "work_of_separation_J_per_m2": 1.93, "shortest_distance_across_A": 1.96, "interface_dipole_eV": -0.65, "alignment": "between types I and II, as the two valence edges are nearly level"}, "standard_errors": {"valence_offset_eV": 0.06, "conduction_offset_eV": 0.06, "interface_dipole_eV": 0.06}, "definitions": {"valence_offset_eV": "The film's valence edge less the substrate's.", "conduction_offset_eV": "The film's conduction edge less the substrate's.", "work_of_separation_J_per_m2": "The energy to part the interface into two relaxed slabs, with the film still strained.", "shortest_distance_across_A": "The shortest distance between an atom of the substrate and one of the film.", "interface_dipole_eV": "How far joining raises the film's levels against the substrate's, from where a common vacuum level puts them.", "standard_errors": "Rough allowances for tied endings, a field in a slab, charge in r²SCAN's bands or a semimetal's gap on the k-mesh. They aren't statistical, and leave out the method's own error."}, "search": ["the learned potential PET-MAD, with D3's dispersion, relaxed 96 placings of 3 pairs of endings, and has a work of separation of 1.95 J/m² for this one", "Bi₂MoO₆ ends, before relaxing and in one cell of its face, in O₃, O at 0.6 Å, Bi₂O₂ at 1.4 Å, Bi₂Mo₂ at 1.7 Å (the cut goes through a plane of O₆, and leaves it partly filled, with O₃)", "BaTiO₃ ends, before relaxing and in one cell of its face, in O, BaTiO at 1.4 Å, O₂ at 2.8 Å (the cut goes through a plane of O₂, and leaves it partly filled, with O)"], "other_endings": ["in the same DFT with Bi₂MoO₆ ending in another arrangement of the same planes, which ranks 0.29 J/m² behind: valence offset +0.06 eV, conduction offset +0.30 eV, dipole −0.71 eV and work of separation 1.65 J/m², with a bare ionisation energy of 7.92 eV for Bi₂MoO₆ and Ti–O nearest across (its joined cell's furthest atom, of O, moved 1.82 Å; less sure, for a field in a slab, a rearranged joined cell, a rearranged bare slab and the start of a reaction or of mixing)", "in the same DFT with Bi₂MoO₆ ending in O, BiO at 0.8 Å, BiMoO at 1.2 Å, O₅ at 2.4 Å (the cut goes through a plane of O₄, and leaves it partly filled, with O), which ranks 0.66 J/m² behind: valence offset +0.03 eV, conduction offset +0.27 eV, dipole +0.36 eV and work of separation 1.17 J/m², with a bare ionisation energy of 6.83 eV for Bi₂MoO₆ and O–Mo nearest across (its joined cell's furthest atom, of Ba, moved 2.24 Å; less sure, for a field in a slab, a rearranged joined cell, a rearranged bare slab and the start of a reaction or of mixing)"], "bonding": "shortest distance across 1.96 Å (Ti–O, the film's atom first); contacts within 1.17 times their covalent radii and 0.7 Å of both atoms' shortest: Ti–O 4.5 per nm² at 1.96–2.15 Å, O–Mo 2.3 per nm² at 2.04–2.14 Å, O–Bi 2.3 per nm² at 2.15–2.17 Å, Ba–O 4.5 per nm² at 2.73–3.02 Å, Ba–Bi 2.3 per nm² at 3.26–3.33 Å", "structure": {"cell_A": [[5.473, 0.0, 0.0], [0.0, 16.184, 0.0], [0.0, 0.0, 53.76]], "symbols": "O O O O O O Bi Bi Mo Mo Bi Bi O O O O O O O O O O O O Bi Bi Mo Mo Bi Bi O O O O O O O O O O O O Bi Bi Mo Mo Bi Bi O O O O O O O O O O O O Bi Bi Mo Mo Bi Bi O O O O O O O O O O O O Bi Bi Mo Mo Bi Bi O O O O O O O O O O O O Bi Bi Mo Mo Bi Bi O O O O O O O O O O O O Bi Bi Mo Mo Bi Bi O O O O O O O Ba Ti O O O Ba Ti O O O Ba Ti O O O Ba Ti O O O Ba Ti O O O Ba Ti O O O Ba Ti O O O Ba Ti O O O Ba Ti O O O Ba Ti O O O Ba Ti O O O Ba Ti O O O Ba Ti O O O Ba Ti O O O Ba Ti O O O Ba Ti O O O Ba Ti O O O Ba Ti O O O Ba Ti O O O Ba Ti O O O Ba Ti O O O Ba Ti O O O Ba Ti O O O Ba Ti O O O Ba Ti O O O Ba Ti O O O Ba Ti O O O Ba Ti O O", "substrate_atoms": 126, "positions_from_the_learned_potential_A": [[1.62, 3.78, 7.41], [3.43, 8.18, 7.52], [3.71, 16.05, 7.61], [3.98, 12.14, 7.79], [0.82, 13.6, 8.09], [3.8, 5.36, 8.12], [2.83, 14.69, 8.94], [5.03, 7.14, 8.25], [2.66, 4.1, 8.72], [5.42, 12.18, 8.74], [2.8, 9.57, 9.02], [5.06, 1.06, 8.65], [0.51, 10.44, 8.67], [3.34, 2.44, 9.12], [1.56, 4.74, 9.95], [1.95, 12.26, 10.05], [1.49, 16.1, 9.94], [4.36, 8.05, 10.07], [1.63, 8.14, 10.16], [4.22, 16.12, 10.26], [4.72, 12.56, 10.37], [4.21, 4.49, 10.6], [0.53, 2.42, 10.97], [3.42, 10.36, 11.26], [2.56, 1.27, 11.34], [0.11, 9.26, 11.47], [2.84, 12.1, 11.55], [0.1, 4.11, 11.6], [2.72, 6.79, 11.6], [5.44, 14.88, 11.72], [0.62, 5.87, 12.02], [3.19, 13.9, 11.92], [1.51, 11.81, 12.67], [2.04, 3.73, 12.69], [1.53, 0.03, 12.83], [4.36, 8.11, 12.85], [1.61, 8.12, 12.96], [4.28, 0.02, 12.97], [4.77, 3.78, 13.16], [4.2, 11.85, 13.26], [0.51, 13.89, 13.92], [3.34, 5.83, 13.99], [2.75, 14.92, 14.18], [0.08, 6.83, 14.19], [2.84, 4.06, 14.24], [0.1, 12.13, 14.34], [2.81, 9.36, 14.38], [0.02, 1.27, 14.4], [0.6, 10.36, 14.59], [3.25, 2.29, 14.66], [1.47, 4.33, 15.32], [2.03, 12.4, 15.42], [1.55, 16.16, 15.61], [4.35, 8.06, 15.62], [1.61, 8.06, 15.7], [4.28, 16.16, 15.71], [4.77, 12.4, 15.9], [4.2, 4.33, 15.99], [0.51, 2.29, 16.65], [3.34, 10.36, 16.72], [2.75, 1.27, 16.91], [0.08, 9.36, 16.93], [2.84, 12.13, 16.98], [0.1, 4.06, 17.07], [2.81, 6.83, 17.12], [0.02, 14.92, 17.14], [0.6, 5.83, 17.33], [3.25, 13.89, 17.4], [1.47, 11.85, 18.06], [2.03, 3.78, 18.16], [1.55, 0.02, 18.34], [4.35, 8.12, 18.36], [1.61, 8.12, 18.43], [4.28, 0.02, 18.45], [4.77, 3.78, 18.63], [4.2, 11.85, 18.73], [0.51, 13.89, 19.39], [3.34, 5.83, 19.46], [2.75, 14.92, 19.65], [0.08, 6.83, 19.67], [2.84, 4.06, 19.72], [0.1, 12.13, 19.81], [2.81, 9.36, 19.86], [0.02, 1.27, 19.88], [0.6, 10.36, 20.07], [3.25, 2.29, 20.14], [1.47, 4.33, 20.8], [2.03, 12.4, 20.89], [1.55, 16.18, 21.08], [4.33, 8.05, 21.11], [1.62, 8.06, 21.17], [4.29, 16.18, 21.2], [4.76, 12.43, 21.37], [4.21, 4.32, 21.46], [0.56, 2.31, 22.14], [3.31, 10.36, 22.26], [2.73, 1.31, 22.35], [0.02, 9.35, 22.43], [2.87, 12.17, 22.44], [0.12, 4.07, 22.53], [2.79, 6.79, 22.53], [5.43, 14.89, 22.59], [0.59, 5.84, 22.76], [3.23, 13.99, 22.83], [1.52, 11.99, 23.53], [2.0, 3.84, 23.74], [1.53, 0.04, 23.82], [4.29, 8.07, 23.84], [1.57, 8.06, 23.85], [4.31, 0.0, 23.96], [4.78, 3.81, 24.08], [4.22, 11.97, 24.14], [0.53, 13.84, 24.92], [3.37, 5.8, 25.05], [2.68, 14.93, 25.01], [5.42, 6.77, 25.17], [2.96, 3.96, 25.24], [0.12, 12.08, 25.29], [2.6, 9.35, 25.13], [0.02, 1.21, 25.36], [0.56, 10.29, 25.08], [3.34, 2.17, 25.4], [1.74, 4.09, 26.56], [1.67, 16.13, 26.69], [1.79, 8.19, 26.75], [4.54, 12.11, 26.8], [4.57, 12.13, 46.35], [3.23, 14.11, 45.35], [0.29, 12.04, 45.07], [0.59, 10.13, 45.15], [1.98, 12.15, 43.84], [4.64, 12.12, 43.66], [0.45, 14.09, 42.31], [3.12, 12.0, 42.35], [3.21, 10.15, 42.35], [4.59, 12.13, 40.91], [1.86, 12.13, 40.94], [3.18, 14.09, 39.49], [0.39, 12.0, 39.49], [0.48, 10.15, 39.5], [1.86, 12.13, 38.07], [4.6, 12.13, 38.09], [0.44, 14.09, 36.65], [3.13, 12.0, 36.65], [3.22, 10.15, 36.66], [4.59, 12.13, 35.23], [1.86, 12.13, 35.25], [3.18, 14.09, 33.81], [0.39, 12.0, 33.81], [0.48, 10.15, 33.82], [1.82, 12.14, 32.41], [4.56, 12.14, 32.43], [0.44, 14.11, 31.02], [3.19, 12.01, 31.02], [3.19, 10.17, 31.01], [4.53, 12.14, 29.61], [1.84, 12.13, 29.59], [3.19, 14.03, 28.19], [0.52, 11.97, 28.25], [0.45, 10.14, 28.3], [1.61, 12.13, 26.73], [4.57, 8.08, 46.35], [3.23, 10.07, 45.35], [0.29, 8.0, 45.07], [0.59, 6.09, 45.15], [1.98, 8.1, 43.84], [4.64, 8.08, 43.66], [0.45, 10.05, 42.31], [3.12, 7.95, 42.35], [3.21, 6.11, 42.35], [4.59, 8.09, 40.91], [1.86, 8.09, 40.94], [3.18, 10.04, 39.49], [0.39, 7.96, 39.49], [0.48, 6.11, 39.5], [1.86, 8.09, 38.07], [4.6, 8.09, 38.09], [0.44, 10.04, 36.65], [3.13, 7.96, 36.65], [3.22, 6.11, 36.66], [4.59, 8.09, 35.23], [1.86, 8.09, 35.25], [3.18, 10.04, 33.81], [0.39, 7.96, 33.81], [0.48, 6.11, 33.82], [1.85, 8.09, 32.41], [4.58, 8.08, 32.42], [0.45, 10.01, 31.02], [3.14, 7.93, 30.96], [3.19, 6.09, 30.97], [4.55, 8.1, 29.57], [1.84, 8.1, 29.6], [3.23, 10.07, 28.26], [0.41, 8.02, 28.1], [0.45, 6.15, 28.13], [4.57, 8.07, 26.73], [4.57, 4.04, 46.35], [3.23, 6.02, 45.35], [0.29, 3.95, 45.07], [0.59, 2.04, 45.15], [1.98, 4.06, 43.84], [4.64, 4.03, 43.66], [0.45, 6.0, 42.31], [3.12, 3.91, 42.35], [3.21, 2.06, 42.35], [4.59, 4.04, 40.91], [1.86, 4.04, 40.94], [3.18, 6.0, 39.49], [0.39, 3.91, 39.49], [0.48, 2.06, 39.5], [1.86, 4.04, 38.07], [4.6, 4.04, 38.09], [0.44, 6.0, 36.65], [3.13, 3.91, 36.65], [3.22, 2.06, 36.66], [4.59, 4.04, 35.23], [1.86, 4.04, 35.25], [3.18, 6.0, 33.81], [0.39, 3.91, 33.81], [0.48, 2.06, 33.82], [1.84, 4.04, 32.37], [4.59, 4.03, 32.42], [0.42, 5.99, 30.95], [3.09, 3.91, 30.92], [3.18, 2.05, 30.96], [4.57, 4.05, 29.56], [1.85, 4.04, 29.53], [3.12, 6.08, 28.04], [0.25, 3.93, 28.08], [0.4, 2.1, 28.06], [4.44, 4.11, 26.81], [4.57, 16.18, 46.35], [3.23, 1.97, 45.35], [0.29, 16.09, 45.07], [0.59, 14.18, 45.15], [1.98, 0.01, 43.84], [4.64, 16.17, 43.66], [0.45, 1.96, 42.31], [3.12, 16.05, 42.35], [3.21, 14.2, 42.35], [4.59, 16.18, 40.91], [1.86, 16.18, 40.94], [3.18, 1.95, 39.49], [0.39, 16.05, 39.49], [0.48, 14.2, 39.5], [1.86, 16.18, 38.07], [4.6, 16.18, 38.09], [0.44, 1.95, 36.65], [3.13, 16.05, 36.65], [3.22, 14.2, 36.66], [4.59, 16.18, 35.23], [1.86, 16.18, 35.25], [3.18, 1.95, 33.81], [0.39, 16.05, 33.81], [0.48, 14.2, 33.82], [1.83, 0.0, 32.4], [4.57, 16.17, 32.42], [0.41, 1.96, 30.95], [3.14, 16.07, 30.95], [3.18, 14.19, 30.99], [4.53, 16.17, 29.58], [1.81, 16.16, 29.56], [3.09, 1.89, 28.08], [0.42, 15.92, 28.13], [0.43, 14.14, 28.28], [4.51, 16.13, 26.8]], "relaxed_positions_A": [[1.62, 3.78, 7.41], [3.43, 8.18, 7.52], [3.71, 16.05, 7.61], [3.98, 12.14, 7.79], [0.82, 13.6, 8.09], [3.8, 5.36, 8.12], [2.83, 14.69, 8.94], [5.03, 7.14, 8.25], [2.66, 4.1, 8.72], [5.42, 12.18, 8.74], [2.8, 9.57, 9.02], [5.06, 1.06, 8.65], [0.51, 10.44, 8.67], [3.34, 2.44, 9.12], [1.56, 4.74, 9.95], [1.95, 12.26, 10.05], [1.49, 16.1, 9.94], [4.36, 8.05, 10.07], [1.63, 8.14, 10.16], [4.22, 16.12, 10.26], [4.72, 12.56, 10.37], [4.21, 4.49, 10.6], [0.53, 2.42, 10.97], [3.42, 10.36, 11.26], [2.56, 1.27, 11.34], [0.11, 9.26, 11.47], [2.84, 12.1, 11.55], [0.1, 4.11, 11.6], [2.72, 6.79, 11.6], [5.44, 14.88, 11.72], [0.62, 5.87, 12.02], [3.19, 13.9, 11.92], [1.51, 11.81, 12.67], [2.04, 3.73, 12.69], [1.53, 0.03, 12.83], [4.36, 8.11, 12.85], [1.61, 8.12, 12.96], [4.28, 0.02, 12.97], [4.77, 3.78, 13.16], [4.2, 11.85, 13.26], [0.51, 13.89, 13.92], [3.34, 5.83, 13.99], [2.75, 14.92, 14.18], [0.08, 6.83, 14.19], [2.84, 4.06, 14.24], [0.1, 12.13, 14.34], [2.81, 9.36, 14.38], [0.02, 1.27, 14.4], [0.6, 10.36, 14.59], [3.25, 2.29, 14.66], [1.47, 4.33, 15.32], [2.03, 12.4, 15.42], [1.55, 16.16, 15.61], [4.35, 8.06, 15.62], [1.61, 8.06, 15.7], [4.28, 16.16, 15.71], [4.77, 12.4, 15.9], [4.2, 4.33, 15.99], [0.51, 2.29, 16.65], [3.34, 10.36, 16.72], [2.75, 1.27, 16.91], [0.08, 9.36, 16.93], [2.84, 12.13, 16.98], [0.1, 4.06, 17.07], [2.81, 6.83, 17.12], [0.02, 14.92, 17.14], [0.6, 5.83, 17.33], [3.25, 13.89, 17.4], [1.47, 11.85, 18.06], [2.03, 3.78, 18.16], [1.55, 0.02, 18.34], [4.35, 8.12, 18.36], [1.61, 8.12, 18.43], [4.28, 0.02, 18.45], [4.77, 3.78, 18.63], [4.2, 11.85, 18.73], [0.51, 13.89, 19.39], [3.34, 5.83, 19.46], [2.75, 14.92, 19.65], [0.08, 6.83, 19.67], [2.84, 4.06, 19.72], [0.1, 12.13, 19.81], [2.81, 9.36, 19.86], [0.02, 1.27, 19.88], [0.6, 10.36, 20.07], [3.25, 2.29, 20.14], [1.47, 4.33, 20.8], [2.03, 12.4, 20.89], [1.56, 16.18, 21.07], [4.33, 8.05, 21.1], [1.62, 8.05, 21.16], [4.29, 16.18, 21.19], [4.77, 12.42, 21.36], [4.21, 4.3, 21.44], [0.56, 2.31, 22.14], [3.3, 10.36, 22.25], [2.73, 1.31, 22.36], [0.0, 9.35, 22.45], [2.86, 12.17, 22.45], [0.11, 4.08, 22.53], [2.77, 6.78, 22.54], [5.42, 14.89, 22.62], [0.58, 5.84, 22.73], [3.24, 13.98, 22.82], [1.49, 12.0, 23.52], [2.0, 3.86, 23.73], [1.51, 0.05, 23.82], [4.26, 8.08, 23.84], [1.55, 8.05, 23.85], [4.29, 0.01, 23.96], [4.76, 3.83, 24.07], [4.2, 11.97, 24.13], [0.51, 13.85, 24.91], [3.33, 5.82, 25.06], [2.67, 14.97, 25.04], [5.38, 6.78, 25.21], [2.93, 3.97, 25.25], [0.1, 12.08, 25.29], [2.57, 9.33, 25.15], [0.01, 1.22, 25.39], [0.54, 10.29, 25.06], [3.31, 2.19, 25.39], [1.69, 4.1, 26.54], [1.62, 16.14, 26.67], [1.73, 8.17, 26.74], [4.5, 12.11, 26.78], [4.52, 12.12, 46.36], [3.18, 14.11, 45.36], [0.23, 12.04, 45.08], [0.53, 10.13, 45.16], [1.92, 12.14, 43.85], [4.59, 12.12, 43.67], [0.4, 14.09, 42.31], [3.06, 11.99, 42.36], [3.15, 10.15, 42.36], [4.54, 12.13, 40.92], [1.8, 12.13, 40.94], [3.12, 14.08, 39.5], [0.34, 12.0, 39.5], [0.43, 10.15, 39.51], [1.8, 12.13, 38.08], [4.54, 12.13, 38.1], [0.39, 14.08, 36.66], [3.07, 12.0, 36.66], [3.17, 10.15, 36.67], [4.54, 12.13, 35.23], [1.8, 12.13, 35.26], [3.12, 14.08, 33.82], [0.34, 12.0, 33.81], [0.43, 10.15, 33.82], [1.77, 12.13, 32.4], [4.51, 12.13, 32.42], [0.39, 14.1, 31.02], [3.13, 12.01, 31.04], [3.14, 10.16, 31.0], [4.48, 12.13, 29.6], [1.79, 12.12, 29.58], [3.14, 14.03, 28.2], [0.46, 11.97, 28.26], [0.4, 10.14, 28.29], [1.56, 12.12, 26.71], [4.52, 8.08, 46.36], [3.18, 10.06, 45.36], [0.23, 7.99, 45.08], [0.53, 6.08, 45.16], [1.92, 8.1, 43.85], [4.59, 8.07, 43.67], [0.4, 10.04, 42.31], [3.06, 7.95, 42.36], [3.15, 6.1, 42.36], [4.54, 8.08, 40.92], [1.8, 8.08, 40.94], [3.12, 10.04, 39.5], [0.34, 7.95, 39.5], [0.43, 6.1, 39.51], [1.8, 8.08, 38.08], [4.54, 8.08, 38.1], [0.39, 10.04, 36.66], [3.07, 7.95, 36.66], [3.17, 6.1, 36.67], [4.54, 8.08, 35.23], [1.8, 8.08, 35.26], [3.12, 10.04, 33.82], [0.34, 7.95, 33.81], [0.43, 6.1, 33.82], [1.79, 8.08, 32.4], [4.52, 8.07, 32.41], [0.4, 10.01, 31.03], [3.09, 7.93, 30.98], [3.13, 6.09, 30.96], [4.5, 8.1, 29.57], [1.79, 8.1, 29.59], [3.17, 10.07, 28.27], [0.36, 8.02, 28.14], [0.4, 6.15, 28.13], [4.51, 8.07, 26.73], [4.52, 4.03, 46.36], [3.18, 6.01, 45.36], [0.23, 3.95, 45.08], [0.53, 2.04, 45.16], [1.92, 4.05, 43.85], [4.59, 4.03, 43.67], [0.4, 5.99, 42.31], [3.06, 3.9, 42.36], [3.15, 2.05, 42.36], [4.54, 4.04, 40.92], [1.8, 4.04, 40.94], [3.12, 5.99, 39.5], [0.34, 3.91, 39.5], [0.43, 2.06, 39.51], [1.8, 4.04, 38.08], [4.54, 4.04, 38.1], [0.39, 5.99, 36.66], [3.07, 3.91, 36.66], [3.17, 2.06, 36.67], [4.54, 4.04, 35.23], [1.8, 4.04, 35.26], [3.12, 5.99, 33.82], [0.34, 3.91, 33.81], [0.43, 2.06, 33.82], [1.79, 4.03, 32.36], [4.53, 4.03, 32.41], [0.37, 5.98, 30.96], [3.04, 3.91, 30.93], [3.12, 2.04, 30.96], [4.52, 4.04, 29.55], [1.8, 4.03, 29.51], [3.07, 6.09, 28.05], [0.21, 3.94, 28.09], [0.34, 2.1, 28.03], [4.39, 4.13, 26.8], [4.52, 16.17, 46.36], [3.18, 1.97, 45.36], [0.23, 16.08, 45.08], [0.53, 14.17, 45.16], [1.92, 0.01, 43.85], [4.59, 16.16, 43.67], [0.4, 1.95, 42.31], [3.06, 16.04, 42.36], [3.15, 14.19, 42.36], [4.54, 16.17, 40.92], [1.8, 16.17, 40.94], [3.12, 1.94, 39.5], [0.34, 16.04, 39.5], [0.43, 14.19, 39.51], [1.8, 16.17, 38.08], [4.54, 16.17, 38.1], [0.39, 1.94, 36.66], [3.07, 16.04, 36.66], [3.17, 14.19, 36.67], [4.54, 16.17, 35.23], [1.8, 16.17, 35.26], [3.12, 1.94, 33.82], [0.34, 16.04, 33.81], [0.43, 14.19, 33.82], [1.78, -0.01, 32.38], [4.51, 16.17, 32.41], [0.36, 1.96, 30.95], [3.09, 16.07, 30.97], [3.13, 14.19, 30.98], [4.48, 16.16, 29.57], [1.76, 16.16, 29.55], [3.04, 1.89, 28.09], [0.36, 15.92, 28.16], [0.38, 14.13, 28.27], [4.46, 16.13, 26.79]], "largest_force_eV_per_A": 0.06}, "notes_on_the_results": {"warnings": ["Bi₂MoO₆'s bare levels, and so the dipole, are those of its partly filled plane, and may be far from a real surface's. So may the line-up, where the crystals hardly bond.", "The slab of BaTiO₃ carries a field, by which its levels are put 0.42 eV lower at the interface than in its middle. The values are less sure for that.", "BaTiO₃'s bare levels, and so the dipole, are those of its partly filled plane, and may be far from a real surface's. So may the line-up, where the crystals hardly bond.", "The joined cell has rearranged, moving an atom of O in BaTiO₃ by 2.5 Å, and another search could end elsewhere.", "Alone, the slab of BaTiO₃ has rearranged, moving an atom of O by 2.7 Å, much as in the joined cell. Its bare levels are that slab's, and the work is measured against it."]}, "run_times": ["structure search with the learned potential PET-MAD and D3 (266 atoms): 1,953 s on 16 vCPUs (AMD EPYC).", "r²SCAN+rVV10 potentials and edges of a bulk crystal in our DFT code, 2 runs (5 to 36 atoms): 7 to 11 s each on 16 vCPUs (AMD EPYC, Intel Xeon).", "HSE06 band edges of a bulk crystal in our DFT code (36 atoms): 47 s on 60 vCPUs (AMD EPYC).", "HSE06 band edges of a bulk crystal in our DFT code (5 atoms): 14 s on 16 vCPUs (Intel Xeon).", "r²SCAN+rVV10 relaxation of a slab in our DFT code, 6 runs (126 to 266 atoms): 196 to 4,151 s each on 16 vCPUs (AMD EPYC, Intel Xeon).", "r²SCAN+rVV10 single point of a slab in our DFT code, 6 runs (126 to 266 atoms): 103 to 535 s each on 16 vCPUs (AMD EPYC, Intel Xeon).", "r²SCAN+rVV10 relaxation of a slab in our DFT code, 2 runs (266 atoms): 1,522 to 3,627 s each on 60 vCPUs (Intel Xeon).", "r²SCAN+rVV10 single point of a slab in our DFT code (266 atoms): 218 s on 60 vCPUs (AMD EPYC)."]}